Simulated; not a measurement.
{"title": "Diffusion of H through W, as an interstitial", "series": ["H in elemental metals, between the sites", "Light impurities in W, between the sites"], "method": "Plane-wave PAW DFT in VASP 6.6.1, in a neutral periodic cell of the ideal crystal, of fixed size, with no spin–orbit coupling. The supercells have no spin, though PBEsol tested the guest's main structures for a moment. The learned potentials PET-OMat-S 1.0 and PET-MAD-S 1.6 proposed structures and shaped the optimiser's steps, and give none of the values. r²SCAN relaxed them with quicker settings: a coarse 2×2×2 k-mesh, a smearing of 0.2 eV, a cutoff of 400 eV, and softer PAW datasets, some with fewer semicore shells. Those also gave the guest's force constants, by central differences with the host held still. Its final energies are single points at 500 eV, with the recommended or harder datasets, on a 5×5×5 mesh in the coarse mesh's density (Harris's energy), extrapolated from a smearing of 0.1 eV to none. For those each structure was given any symmetry that it had within 0.1 Å, and stretched to those datasets' lattice, which was relaxed at 800 eV. r²SCAN+rVV10, PBEsol and RPBE gave single points at those structures on the coarse mesh, stretched to each one's own lattice (for r²SCAN+rVV10 only to first order, by the pressure), and take r²SCAN's correction for the mesh and its force constants. Each relaxed its own gases and elements.", "search": "Between them the potentials found 2 forms and tried 63 paths. r²SCAN's runs on those that could matter numbered 2 for single points, 1 for relaxations and 1 for searches for saddles. Each new saddle that converged was followed down to its ends. Twenty random cases were searched again, harder and from another seed but with the same potentials. They gave no path that was over 0.02 eV (1%) lower. The guest may push out a host atom that stays near, but the crystal has no other defect. In a real film, grain boundaries are often much faster than the lattice.", "definitions": "A migration barrier is the highest saddle of the lowest path found on which the guest can travel without end in those directions, over its lowest form. Directions are on the conventional cell's three axes. The diffusivity is a lone interstitial's, from harmonic transition-state theory for each hop found, summed over the crystal's network of them. It counts only the guest's own vibrations, and leaves out the host's, tunnelling, recrossing, expansion, melting and changes of phase. The theory fails where a barrier is under a few kT, and an error of 0.1 eV is 0.75 decades at 400 °C. The activation energy and D₀ are those of the tangent to ln D against 1/kT. The permeability is the interstitials' steady flux times a film's thickness, with 1 bar of each named gas on one side and no guest on the other. It assumes a dilute solution, surfaces in equilibrium with the gases, and that no compound of the guest forms, so under a reactive gas it's only a coefficient, to be scaled down to the guest's real activity. A relaxation volume is the defect's swelling of the crystal at a fixed shape: the rise in the cell's pressure times its volume, over the bulk modulus for an even scaling of the perfect crystal. A free crystal's can differ much where the crystal is anisotropic or its atoms shift under pressure, and a small one even in sign. The strain energy is roughly what the even swelling would release, and hasn't been taken off.", "known_errors": "The main method was set against measurements of hydrogen in metals: 7 activation energies were off by 22% on average (0.05 eV, at worst 0.19, and 5 too high), and their changes between hosts by 44%, with the right sign in 11 of the 12 large ones; 6 diffusivities were off by 0.3 decades on average (at worst 0.6, and 4 too high). That missed our marks for the activation energies. Any other quantity here is unchecked. In tests, a still finer mesh moved barriers by up to 0.04 eV (3%) in eight cases, harder datasets at 600 eV by up to 0.01 eV (1%) in six, and a self-consistent density by as much in five. The fine mesh's own correction can be 0.2 eV (about 10%), so the path that the coarse one chose may not be quite the lowest. The cell's size wasn't tested. Relaxation volumes come from the coarse mesh, and were up to 12% off for five interstitials, and probably about 20% for copper's vacancy, though one doubtful test gave 50%. A hop that seemed to lie well under the highest had only one single point, which can miss its top.", "host": {"name": "W", "structure": "body-centred cubic", "space_group": "Im-3m (229)", "r²SCAN lattice constants, Å": [3.173, 3.173, 3.173], "r²SCAN bulk modulus, under a uniform stretch with no relaxation, GPa": 321, "supercell": "108 sites, about 13 Å or more from their images"}, "traps": "In r²SCAN, a vacancy binds this guest by 1.28 eV. Such traps lower the effective diffusivity, but not the steady permeation by interstitials.", "values": {"migration barrier in all three dimensions, eV": {"static": {"r²SCAN": 0.22, "r²SCAN+rVV10": 0.22, "PBEsol": 0.21, "RPBE": 0.2}, "with zero-point energies": {"r²SCAN": 0.18, "r²SCAN+rVV10": 0.18, "PBEsol": 0.17, "RPBE": 0.16}}, "agreement": "r²SCAN, r²SCAN+rVV10, PBEsol and RPBE put the lowest static barrier from 0.20 to 0.22 eV, a spread of 9% of r²SCAN's value.", "diffusivity": {"log₁₀ D, with D in m²/s": {"100 °C": {"r²SCAN": -9.6, "r²SCAN+rVV10": -9.6, "PBEsol": -9.5, "RPBE": -9.4}, "400 °C": {"r²SCAN": -8.3, "r²SCAN+rVV10": -8.3, "PBEsol": -8.3, "RPBE": -8.2}, "800 °C": {"r²SCAN": -7.7, "r²SCAN+rVV10": -7.7, "PBEsol": -7.7, "RPBE": -7.6}}, "activation energy at 400 °C, eV": {"r²SCAN": 0.22, "r²SCAN+rVV10": 0.22, "PBEsol": 0.21, "RPBE": 0.2}, "log₁₀ D₀ at 400 °C, with D₀ in m²/s": {"r²SCAN": -6.7, "r²SCAN+rVV10": -6.7, "PBEsol": -6.7, "RPBE": -6.7}}, "r²SCAN's diffusivity of deuterium over that of H": {"100 °C": 0.67, "400 °C": 0.72, "800 °C": 0.72}, "log₁₀ of the permeability, in atoms m⁻¹ s⁻¹": {"under H₂": {"100 °C": {"r²SCAN": 2.7, "r²SCAN+rVV10": 3.0, "PBEsol": 4.7, "RPBE": 1.4}, "400 °C": {"r²SCAN": 10.1, "r²SCAN+rVV10": 10.2, "PBEsol": 11.1, "RPBE": 9.3}, "800 °C": {"r²SCAN": 13.5, "r²SCAN+rVV10": 13.6, "PBEsol": 14.1, "RPBE": 13.0}}}}, "the lowest form, in r²SCAN": {"form": "The guest lies 1.77 Å from the nearest site, which is one of W.", "guest's nearest atoms' distances, Å": {"W": [1.84, 1.84, 1.84, 1.84]}, "guest's Bader charge, e": -0.56, "guest's Bader volume, Å³": 3.3, "quanta of the guest's vibrations, meV": [145, 192, 192], "relaxation volume, Å³": 2.7, "strain energy of the fixed cell, eV": 0.0, "atoms around the guest (x y z from it, Å)": "W 0.00 -1.64 -0.82; W -1.64 0.00 0.82; W 0.00 1.64 -0.82; W 1.64 0.00 0.82; W 0.00 1.59 2.39; W 0.00 -1.59 2.39; W 1.59 0.00 -2.39; W -1.59 0.00 -2.39"}, "the highest saddle for travel in all three dimensions, in r²SCAN": {"on a hop in which": "the guest moves 1.12 Å", "form": "The guest lies 1.67 Å from the nearest site, which is one of W.", "guest's nearest atoms' distances, Å": {"W": [1.77, 1.77, 1.8]}, "guest's Bader charge, e": -0.55, "guest's Bader volume, Å³": 3.3, "quanta of the guest's vibrations across the path, meV": [189, 261], "relaxation volume, Å³": 2.9, "strain energy of the fixed cell, eV": 0.0, "atoms around the guest (x y z from it, Å)": "W -1.68 -0.38 0.38; W 1.68 -0.38 0.38; W 0.00 1.27 -1.27; W 0.00 -1.96 -1.23; W 0.00 1.23 1.96; W 0.00 -1.96 1.96; W 1.59 -0.36 -2.81; W 1.59 2.81 0.36; W -1.59 2.81 0.36; W -1.59 -0.36 -2.81"}, "path": {"about": "These hops can be repeated without end, with any steps between forms that differ by under 0.35 Å, which are taken to have no barrier and aren't listed. Energies here are r²SCAN's with the quicker settings, which can be 0.1 eV or more off, over form A, which is the lowest. A form with no energy wasn't fully relaxed in DFT, and its shape may be a learned potential's.", "forms": {"A": {"energy, eV": 0.0, "form": "The guest lies 1.77 Å from the nearest site, which is one of W.", "guest's nearest atoms' distances, Å": {"W": [1.84, 1.84, 1.84, 1.84]}}}, "hops": [{"from": "A", "to": "A", "in which": "the guest moves 1.12 Å", "top, eV": 0.21}]}, "run_times": ["a perfect crystal, relaxed in r²SCAN in VASP, 3 runs (1 atoms): 56 to 120 s each on 32 vCPUs (AMD EPYC).", "a perfect crystal, relaxed in PBEsol in VASP, 2 runs (1 atoms): 42 to 55 s each on 32 vCPUs (AMD EPYC).", "a perfect crystal, relaxed in RPBE in VASP, 2 runs (1 atoms): 82 to 168 s each on 32 vCPUs (AMD EPYC, Intel Xeon).", "a perfect crystal, relaxed in r²SCAN+rVV10 in VASP, 2 runs (1 atoms): 68 to 73 s each on 32 vCPUs (AMD EPYC).", "a reference gas, relaxed in r²SCAN in VASP, with its vibrations (2 atoms): 197 s on 16 vCPUs (AMD EPYC).", "a reference gas, relaxed in PBEsol in VASP, with its vibrations (2 atoms): 195 s on 16 vCPUs (AMD EPYC).", "a reference gas, relaxed in RPBE in VASP, with its vibrations (2 atoms): 90 s on 16 vCPUs (AMD EPYC).", "a reference gas, relaxed in r²SCAN+rVV10 in VASP, with its vibrations (2 atoms): 550 s on 16 vCPUs (AMD EPYC).", "single points in r²SCAN and r²SCAN+rVV10 in VASP, with Bader charges by critic2, and r²SCAN's levels on the fine mesh, 3 runs (108 to 109 atoms): 3,841 to 10,514 s each on 32 vCPUs (AMD EPYC).", "a PBEsol single point in VASP, on the coarse mesh, 3 runs (108 to 109 atoms): 955 to 1,577 s each on 16 vCPUs (AMD EPYC, Intel Xeon).", "a RPBE single point in VASP, on the coarse mesh, 3 runs (108 to 109 atoms): 873 to 1,364 s each on 16 vCPUs (AMD EPYC, Intel Xeon).", "a search for forms and paths with the learned potential PET-OMat-S 1.0, which only proposes structures (109 atoms): 434 s on 8 vCPUs (AMD EPYC).", "a search for forms and paths with the learned potential PET-MAD-S 1.6, which only proposes structures (109 atoms): 1,299 s on 8 vCPUs (AMD EPYC).", "the choice of the next runs, with any further paths from the learned potential PET-OMat-S 1.0, 3 runs: 2 to 3 s each on 4 vCPUs (AMD EPYC, Intel Xeon).", "a r²SCAN single point in VASP, to screen a proposed structure, 2 runs (109 atoms): 2,563 to 2,569 s each on 16 vCPUs (Intel Xeon).", "a r²SCAN relaxation in VASP, with the guest's force constants (109 atoms): 5,228 s on 32 vCPUs (Intel Xeon).", "a r²SCAN search for a saddle in VASP, with the guest's force constants and a descent to its ends (109 atoms): 5,152 s on 32 vCPUs (AMD EPYC).", "PBEsol single points in VASP, with and without spin, 2 runs (109 atoms): 3,010 to 3,143 s each on 16 vCPUs (AMD EPYC)."]}